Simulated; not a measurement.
{"formula": "Y3InGe2", "space_group": "Pnma", "property": "magnetic ground state among collinear orders", "method": {"name": "r²SCAN", "program": "dft", "known_error": "On metals with no moment on V to Ni or in an f shell in our tests, it told rightly whether a magnet has a net moment or is an antiferromagnet in 4 of 7, gave moments to 7 of 18 that have no magnetic order, and made weak magnets' moments several times too large. Its competing phases and elements may have used any of our builds. Put on one zero, their energies agreed within 0.13 meV per atom in nine of ten, but about one magnetic run in fifty ended in another state."}, "notes": ["The moments are spins alone, and a site's is that within a sphere whose radius is about 0.4 of its atom's shortest bond.", "A label such as Y1 counts that element's sites, in the structure's order.", "The polarisation is averaged over about 0.1 eV."], "caution": "Some of these results are doubtful; see the notes after them.", "structure": {"cell": {"a": 11.904, "b": 4.267, "c": 11.765}, "sites": [["Y", "4c", 0.051, 0.25, 0.1186], ["Y", "4c", 0.1922, 0.25, 0.8119], ["Y", "4c", 0.369, 0.25, 0.0685], ["In", "4c", 0.1374, 0.25, 0.3647], ["Ge", "4c", 0.3192, 0.25, 0.5074], ["Ge", "4c", 0.4926, 0.25, 0.8164]], "relaxed_in": "r²SCAN", "starting_structure": "a guess, made by putting other elements into a known structure and scaling its cell"}, "values": {"magnetic_order": "ferromagnetic", "kind_of_order_is_decided_in_this_method": false, "net_moment_μB_per_formula_unit": 0.41, "magnetisation_T": 0.032, "site_moments_μB": {"Y1": 0.1, "Y2": 0.05}, "spin_polarisation_at_fermi_level_percent": 6, "list_of_orders": [{"order": "parallel spins", "energy_meV_per_magnetic_atom": 0}, {"order": "no moments", "energy_meV_per_magnetic_atom": 5.6}]}, "ground_state": {"method": "r²SCAN", "program": "dft", "energy_above_hull_meV_per_atom": 169}, "notes_on_the_results": {"notes": ["By their coarse meshes of k-points, the list's energies can be several meV off.", "The magnetic order is undecided, since a rougher run with opposed spins, which are slight within the atomic spheres, ended near or below parallel spins and wasn't followed up. The values are for the lowest of the other states. DFT often gives a metal weak moments that the real one lacks, so this one's may not be real.", "No state is clearly lower than this one, of those found from seven collinear starts. The list's distances and energies, per magnetic atom, are from rougher runs with fewer k-points, on the structure relaxed from parallel spins. With the two compared states relaxed and with the full k-points, the best other state lies 6.0 meV per magnetic atom higher. One rougher run, whose opposed spins are slight within the atomic spheres, ended 0.4 meV per magnetic atom below parallel spins, and isn't counted among the other states. So parallel spins may lead by less or not at all. The atoms that count as magnetic here are 2/3 of the Y."]}}